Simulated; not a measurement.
{"formula": "LaGaN", "space_group": "R-3m", "property": "phonon-limited electrical resistivity", "method": {"name": "An attempt at harmonic phonons and their coupling to the electrons by linear response in r²SCAN, without spin–orbit coupling, and then at the Boltzmann equation, whose result our own script scales to the converged plasma energy", "program": "dft"}, "notes": ["The DFT code relaxed the crystal again in r²SCAN, where its volume is the same. Linear response gave its harmonic phonons and their coupling to the electrons, on a mesh that stands for a supercell 12 Å wide. The electrons' smearing of 0.4 eV, with which the phonons were calculated, can hide a weak charge-density wave. For the sums over the Fermi surface, the phonons and their coupling were interpolated onto a much denser mesh."], "caution": "Some of these results are doubtful; see the notes after them.", "structure": {"cell": {"a": 4.38, "c": 20.887}, "sites": [["La", "6c", 0, 0, 0.1036], ["Ga", "6c", 0, 0, 0.3183], ["N", "6c", 0, 0, 0.2198]], "relaxed_in": "r²SCAN", "starting_structure": "a guess, made by putting other elements into another crystal's structure, and relaxing or resizing it with learned potentials"}, "values": {"resistivity_300K_microohm_cm": null}, "ground_state": {"method": "r²SCAN", "program": "dft", "energy_above_hull_meV_per_atom": 0, "magnetic_order": "none"}, "notes_on_the_results": {"notes": ["No value is given. It is a semimetal or a poor metal, with a plasma energy of 0.9 eV in r²SCAN, whose few carriers depend too much on the functional and the mesh.", "The run's numbers follow all the same. They may be far off.", "By the Boltzmann equation, phonons give a perfect crystal 64.3 μΩ cm at 300 K, as the inverse of its mean conductivity. It is 48.8 in the plane of a and b, and 175 along c.", "Carriers, in r²SCAN: a plasma energy of 0.91 eV, 0.03 states per eV per atom at the Fermi level, and a root mean square speed of 0.44 × 10⁶ m/s. The plasma energy is a root mean square over directions. It is 1.04 in the plane of a and b, and 0.572 along c.", "Scattering: λ = 0.05, and λ_tr = 0.05 with each collision counted by how much it turns the current. Half of λ_tr comes from phonons under 24.6 meV. The lifetime, by Drude's formula, is 91.9 fs.", "In μΩ cm, the resistivity is 1207 λ_tr over the square of the plasma energy in eV, times 0.88 for how fully 300 K excites the phonons, and times 0.91 for the rest: the current favours the states that scatter least, and the bands change within kT of the Fermi level. With only the temperature and the phonons' excitation changed, as in Ziman's formula, it rises by 0.406% per K at 300 K, and falls to 7.96 μΩ cm at 77 K, where that formula errs high. Half of the resistivity at 77 K comes from phonons under 15.7 meV.", "The mean free path, weighted by the current, is 42.1 nm. A square wire 8 nm wide along a, the best of three directions at right angles, would have 267 μΩ cm, if its walls scatter every electron diffusely. Wires in other directions may differ: in our two tests on cubic metals, they gave up to 7% more in NiAl, and about twice as much in ReO₃.", "By Drude's formula, the resistivity is scaled from the plasma energy on the Fermi surface's mesh to the converged one. The mean free path isn't scaled, and its change with the mesh isn't given. With an eighth of the points on the mesh for the Fermi surface, the resistivity comes out 3% lower, and changes by up to 5% along single directions, and the wire's differs by 1%. The full mesh's density of states is within 3% of the converged one. The phonons' own mesh wasn't refined. At q = (0, 0, 1.5) and q = (0.5, 0, 0.5) in the reciprocal axes of the cell that is given, where a distortion would double the primitive cell, the phonons are merely interpolated, so an instability there could be missed.", "The remaining notes are on the crystal's structure and ground state.", "The ground state's bands, in r²SCAN, touch or overlap only slightly, and that functional can close a real gap."], "on_the_method": {"known_error": "In our tests it gave 0.35 to 1.6 times the measured resistivities of 37 compounds, and typically 0.85 times. Those runs had passed the checks that this one failed."}}, "run_times": {"this_property": ["r²SCAN single point, 2 runs (6 atoms): 7 s (108 k-points) and 14 s (864 k-points) on 4 vCPUs (Intel Xeon).", "r²SCAN relaxation (6 atoms, 392 k-points, 3 steps): 12 s on 4 vCPUs (Intel Xeon).", "r²SCAN DFPT electron–phonon coupling with its ground state, Boltzmann resistivity and Eliashberg equations (6 atoms, 432 k-points, 16-point q-mesh, 8,192-point fine k- and q-mesh): 85 min on 60 vCPUs (Intel Xeon).", "Together these used 85 vCPU-hours."]}}